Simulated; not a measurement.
{"formula": "La3RhC4", "space_group": "C2/m", "property": "Bader charges", "method": {"name": "r²SCAN, with Bader's analysis of the density", "program": "our DFT code", "known_error": "In our tests on over 100 crystals, our DFT code's and VASP's mean charges of an element differed by 0.01 e in the median, and by about 0.3 e at most, in perchlorates, where our DFT code's match a calculation with all the electrons."}, "notes": ["A Bader charge is not an oxidation state: in a salt it's usually smaller, and in an alloy it also counts how the atoms share the space.", "Our own script averages the atoms' charges, and gives any maximum of the density on a bond between two like atoms of a non-metal or metalloid to those atoms.", "Electrons between the atoms, as in an electride, count as an atom's unless the density has a maximum there."], "structure": {"cell": {"a": 17.048, "b": 3.857, "c": 4.387, "beta": 98.36}, "sites": [["La", "2a", 0, 0, 0], ["La", "4i", 0.1762, 0, 0.7182], ["Rh", "2d", 0, 0.5, 0.5], ["C", "4i", 0.3292, 0, 0.7734], ["C", "4i", 0.3982, 0, 0.6698]], "relaxed_in": "r²SCAN", "starting_structure": "a guess, made by putting other elements into a known structure and scaling its cell"}, "values": {"mean_charges_e": {"La": 1.48, "Rh": -0.58, "C": -0.97}, "mean_basin_volumes_Å3": {"La": 22.1, "Rh": 21.2, "C": 13.8}}, "ground_state": {"method": "r²SCAN", "program": "our DFT code", "energy_above_hull_meV_per_atom": 34, "magnetic_order": "none"}, "notes_on_the_results": {"notes": ["The remaining notes are on the crystal's structure and ground state.", "The crystal's relaxation began in space group P-1 with 8 atoms in the primitive cell, and ended within 0.03 Å of the higher symmetry of space group C2/m."]}, "run_times": {"this_property": ["Our DFT code, r²SCAN single point with Bader charges (8 atoms, 660 k-points): 24 s on 16 vCPUs (AMD EPYC)."]}}